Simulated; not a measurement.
{"series": "Adsorption of SiCl4 on hydroxylated (0001) faces of semiconductors, beyond DFT", "what_changes": "the compound", "about": "These values are gathered from the members' own records, and the series may have further members that aren't given here. A pair of members is compared in the methods that have both. The methods disagree on it if two put it in opposite orders, each by more than any stated margin, and it's otherwise too close to tell if one is within that margin. Signs are counted likewise. A percentage is null where the mean size is within the margin. Agreement between methods doesn't show that they're right.", "quantities": [{"quantity": "adsorption energy, in eV", "methods_and_checks": ["Plane-wave PAW DFT, with one adsorbate in a periodic slab's cell. A learned potential proposed the poses, r²SCAN+rVV10 relaxed the best, and the other functionals took its lowest structure, which they relaxed again on metals and left as it was elsewhere, so another form may be lower in them. Each value is for the lowest structure found in which the adsorbate stays whole, counted from the clean slab and the free adsorbate, and is negative for binding. A member that reacted in every start, or in effect in its lowest structure, is missing. Reactions weren't searched for and no barrier was calculated, so a member with no remark on a lower product may be only metastable too. Members can also differ in their cell, as each one's coverage shows, and unlike surfaces in their slab's thickness and in how fully they're ended. The methods beyond DFT are single points on r²SCAN+rVV10's structures. The RPA takes the whole slab and PBEsol's orbitals, and rSE adds renormalised single excitations. A CCSD(T)-corrected value is RPA+rSE's on the slab, or failing that r²SCAN+rVV10's, plus CCSD(T)'s difference from it on a capped cluster."], "members": [{"member": "4H-SiC(0001), with one OH on each top Si atom", "note": "1.0 per nm²; no bond to the surface; in r²SCAN+rVV10 its class is unchecked against measurements; in CCSD(T) its class is unchecked against measurements", "CCSD(T)-corrected": -0.31, "RPA+rSE": -0.33, "RPA": -0.26, "r²SCAN+rVV10": -0.38, "rev-vdW-DF2": -0.32, "RPBE-D3": -0.35, "HSE06-D3": -0.44, "ωB97M-V": -0.42}, {"member": "GaN(0001), with OH on three in four of the top Ga atoms and H₂O on the rest", "note": "1.0 per nm²; Si bonded to the surface's O at 1.60 Å, hydrogen-bonded, with 1 Si–Cl bond much stretched, with 3 O–H bonds of the slab opened; counted from a metastable form of the clean slab; the search also met a lower product of a reaction, at -1.69 eV in r²SCAN+rVV10; in r²SCAN+rVV10 its class is unchecked against measurements; its own record has a doubt; in RPA+rSE its class is unchecked against measurements; a value beyond DFT has a doubt", "RPA+rSE": -0.53, "RPA": -0.27, "r²SCAN+rVV10": -0.76, "rev-vdW-DF2": -0.61, "RPBE-D3": -0.23, "HSE06-D3": -0.93, "ωB97M-V": -0.56}, {"member": "hydroxylated wurtzite ZnO(0001), with 5.6 bridging OH per nm²", "note": "0.9 per nm²; Si bonded to the surface's O at 1.69 Å, hydrogen-bonded, with 3 Zn–O bonds of the slab opened; the search also met a lower product of a reaction, at -3.51 eV in r²SCAN+rVV10; in r²SCAN+rVV10 its class is unchecked against measurements; in RPA+rSE its class is unchecked against measurements", "RPA+rSE": -1.66, "RPA": -1.49, "r²SCAN+rVV10": -1.85, "rev-vdW-DF2": -1.57, "RPBE-D3": -1.57, "HSE06-D3": -2.04, "ωB97M-V": -1.85}], "agreement": {"margin": 0.05, "all methods": {"on_each_member's_sign": {"agree": 3, "disagree": 0}, "on_each_pair's_order": {"agree": 2, "disagree": 1}}, "RPA against RPA+rSE": {"on_each_member's_sign": {"agree": 3, "disagree": 0}, "on_each_pair's_order": {"agree": 2, "disagree": 0, "too_close_to_tell": 1}, "mean_difference": 0.167, "mean_absolute_difference_as_percent_of_the_mean_size": 19.8, "mean_absolute_difference_in_changes_between_members_as_percent_of_their_mean_size": 14.3}, "r²SCAN+rVV10 against RPA+rSE": {"on_each_member's_sign": {"agree": 3, "disagree": 0}, "on_each_pair's_order": {"agree": 3, "disagree": 0}, "mean_difference": -0.157, "mean_absolute_difference_as_percent_of_the_mean_size": 18.7, "mean_absolute_difference_in_changes_between_members_as_percent_of_their_mean_size": 13.5}, "rev-vdW-DF2 against RPA+rSE": {"on_each_member's_sign": {"agree": 3, "disagree": 0}, "on_each_pair's_order": {"agree": 3, "disagree": 0}, "mean_difference": 0.00667, "mean_absolute_difference_as_percent_of_the_mean_size": 7.1, "mean_absolute_difference_in_changes_between_members_as_percent_of_their_mean_size": 12.8}, "RPBE-D3 against RPA+rSE": {"on_each_member's_sign": {"agree": 3, "disagree": 0}, "on_each_pair's_order": {"agree": 2, "disagree": 1}, "mean_difference": 0.123, "mean_absolute_difference_as_percent_of_the_mean_size": 16.3, "mean_absolute_difference_in_changes_between_members_as_percent_of_their_mean_size": 24.1}, "HSE06-D3 against RPA+rSE": {"on_each_member's_sign": {"agree": 3, "disagree": 0}, "on_each_pair's_order": {"agree": 3, "disagree": 0}, "mean_difference": -0.297, "mean_absolute_difference_as_percent_of_the_mean_size": 35.3, "mean_absolute_difference_in_changes_between_members_as_percent_of_their_mean_size": 21.8}, "ωB97M-V against RPA+rSE": {"on_each_member's_sign": {"agree": 3, "disagree": 0}, "on_each_pair's_order": {"agree": 3, "disagree": 0}, "mean_difference": -0.103, "mean_absolute_difference_as_percent_of_the_mean_size": 12.3, "mean_absolute_difference_in_changes_between_members_as_percent_of_their_mean_size": 12.0}}}]}